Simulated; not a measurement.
{"material": "Cm InGa₃N₄(010) [wurtzite (11-20)] on P-3m1 Pd₃P₂S₈(0001)", "family": "junctions of semiconductors and insulators", "design": {"substrate": "Pd3P2S8", "film": "InGa3N4", "fit": 1}, "method": "One abrupt interface between two stoichiometric slabs in vacuum, at 0 K, with the film strained to the substrate. Indices are on the axes of each space group's standard setting. Each crystal was relaxed beforehand in r²SCAN+rVV10 in VASP. The learned potential PET-MAD ranked its faces and endings, and with D3 chose the arrangement, and but for magnetic metals and some other magnets set the film's thinning and inner displacements and each slab's far face, which DFT holds as they are. r²SCAN+rVV10 in our DFT code (PAW, 480 eV, dipole correction) relaxed up to 6 Å on each side of the interface, and the same atoms of each slab alone, for up to three pairs of endings. The values are those of the pair with the highest work of separation less the cost of its two cuts, which is the potential's less what the bare slabs gain in DFT. Band edges are those of the unstrained bulk crystals in HSE06, plus any spin–orbit shift from r²SCAN in VASP, lined up by the atoms' potentials in each slab's middle, and followed to the interface along any field there.", "check_against_measurements": {"summary": "The valence offsets were compared with published measurements on 103 pairs, whatever face was measured, and the conduction offsets on 40, many of them derived from measured gaps. They were 0.91 and 0.93 eV off (root mean square). Half of the valence offsets were within 0.38 eV, but 19 missed by over 1 eV, and the worst by 3.9 eV. Sorted afterwards, those with a face that is said to be made neutral by a partly filled plane, or with a warning of a field, did no better than predicting no change, and those with a gap of over 6 eV were about 1.2 eV off. The work and the dipole are unchecked. About a fifth of the library was added after this comparison: most of its magnets, ordered alloys and semimetals, every crystal of over 24 atoms, and those with Pr, Nd or a noble gas.", "properties": {"valence offset": {"bar": "missed, with a mean error in a change of 0.92 eV, against a bar of 0.35 and 1.76 for predicting no change", "least_change_taken_as_resolved": "0.95 eV"}, "conduction offset": {"bar": "missed, with a mean error in a change of 0.70 eV, against a bar of 0.35 and 1.42 for predicting no change", "least_change_taken_as_resolved": "0.95 eV"}}}, "known_limit": "Our DFT code often warns that a k-mesh, which is shifted off Γ, lacks the crystal's symmetry. For 107 bulk crystals with that warning, the HSE06 gaps were within 0.1 eV of VASP's. Its effect on the slabs is untested.", "warnings": ["InGa₃N₄ is a small ordered cell, which stands for a crystal whose mixed atoms are usually disordered. Its gap and band edges may differ from a random one's by a few tenths of an eV.", "Nothing tests how far the two crystals would react in time, or whether this interface could be grown. Other faces, endings or oxygen contents can give very different values."], "caution": "Some of these results are doubtful; see the notes after them.", "substrate": {"formula": "Pd3P2S8", "space_group": "P-3m1", "lattice_lengths_A": [6.863, 6.863, 7.261], "face": "(0001)", "cells_in_the_ending": 1, "outer_planes_before_relaxing": "S, P at 1.9 Å, S₃ at 3.0 Å", "on_the_relaxed_bare_face": "each element's outermost atom lies at a depth of 0.0 Å for S, 1.9 Å for P and 4.3 Å for Pd", "hse06_gap_eV": 2.52, "r2scan_rvv10_gap_without_spin_orbit_coupling_eV": 1.69, "spin_orbit_coupling_included": true, "bare_ionisation_energy_eV": 7.01, "bare_electron_affinity_eV": 4.49}, "film": {"formula": "InGa3N4", "space_group": "Cm", "lattice_lengths_A": [12.058, 3.263, 5.677], "face": "(010)", "cells_in_the_ending": 1, "outer_planes_before_relaxing": "InGa₃N₄, InGa₃N₄ at 1.6 Å", "on_the_relaxed_bare_face": "each element's outermost atom lies at a depth of 0.0 Å for N, 0.1 Å for In and 0.4 Å for Ga", "note": "The lattice lengths are the unstrained crystal's, and the bare levels the strained film's.", "hse06_gap_eV": 2.19, "r2scan_rvv10_gap_without_spin_orbit_coupling_eV": 1.36, "spin_orbit_coupling_included": true, "bare_ionisation_energy_eV": 6.18, "bare_electron_affinity_eV": 3.99}, "fit": "2 cells of InGa₃N₄(010) on 3 of Pd₃P₂S₈(0001), with [100] along [1-100], in 122.4 Å² and 341 atoms; the film is strained by +4.7% and −3.5% in the plane and −0.5% along its normal", "values": {"valence_offset_eV": 1.42, "conduction_offset_eV": 1.08, "work_of_separation_J_per_m2": 0.2, "shortest_distance_across_A": 2.63, "interface_dipole_eV": 0.58, "alignment": "staggered (type II), with the lower conduction edge in Pd₃P₂S₈ and the higher valence edge in InGa₃N₄"}, "standard_errors": {}, "definitions": {"valence_offset_eV": "The film's valence edge less the substrate's.", "conduction_offset_eV": "The film's conduction edge less the substrate's.", "work_of_separation_J_per_m2": "The energy to part the interface into two relaxed slabs, with the film still strained.", "shortest_distance_across_A": "The shortest distance between an atom of the substrate and one of the film.", "interface_dipole_eV": "How far joining raises the film's levels against the substrate's, from where a common vacuum level puts them."}, "search": ["the learned potential PET-MAD, with D3's dispersion, relaxed 32 placings, and has a work of separation of 0.31 J/m² for this one", "Pd₃P₂S₈ ends, before relaxing and in one cell of its face, in S, P at 1.9 Å, S₃ at 3.0 Å", "InGa₃N₄ ends, before relaxing and in one cell of its face, in InGa₃N₄, InGa₃N₄ at 1.6 Å", "InGa₃N₄'s indices are on its ordered cell's axes, and its (010) is the (11-20) face of its parent wurtzite"], "other_endings": [], "bonding": "shortest distance across 2.63 Å (Ga–S, the film's atom first); contacts within 1.17 times their covalent radii and 0.7 Å of both atoms' shortest: Ga–S 0.8 per nm² at 2.63 Å, In–S 1.6 per nm² at 2.73–2.78 Å", "structure": {"cell_A": [[0.0, 11.887, 0.0], [-10.295, -5.944, 0.0], [0.0, 0.0, 60.48]], "symbols": "S P S S S Pd Pd Pd S S S P S S P S S S Pd Pd Pd S S S P S S P S S S Pd Pd Pd S S S P S S P S S S Pd Pd Pd S S S P S S P S S S Pd Pd Pd S S S P S S P S S S Pd Pd Pd S S S P S S P S S S Pd Pd Pd S S S P S S P S S S Pd Pd Pd S S S P S S P S S S Pd Pd Pd S S S P S In Ga Ga Ga N N N N In Ga Ga Ga N N N N In Ga Ga Ga N N N N In Ga Ga Ga N N N N In Ga Ga Ga N N N N In Ga Ga Ga N N N N In Ga Ga Ga N N N N In Ga Ga Ga N N N N In Ga Ga Ga N N N N In Ga Ga Ga N N N N In Ga Ga Ga N N N N In Ga Ga Ga N N N N In Ga Ga Ga N N N N In Ga Ga Ga N N N N In Ga Ga Ga N N N N In Ga Ga Ga N N N N In Ga Ga Ga N N N N In Ga Ga Ga N N N N In Ga Ga Ga N N N N In Ga Ga Ga N N N N In Ga Ga Ga N N N N In Ga Ga Ga N N N N In Ga Ga Ga N N N N In Ga Ga Ga N N N N In Ga Ga Ga N N N N In Ga Ga Ga N N N N In Ga Ga Ga N N N N In Ga Ga Ga N N N N", "substrate_atoms": 117, "positions_from_the_learned_potential_A": [[-3.44, 1.98, 7.24], [-3.43, 1.99, 9.14], [-3.43, 3.82, 10.2], [-5.02, 1.07, 10.2], [-1.85, 1.07, 10.21], [-1.71, 2.98, 11.56], [-5.15, 2.98, 11.56], [-6.87, 5.94, 11.56], [-6.86, 2.13, 12.91], [-5.28, 4.88, 12.91], [-8.45, 4.88, 12.92], [-6.86, 3.96, 13.97], [-3.43, 1.98, 14.5], [-6.86, 3.96, 15.88], [-3.43, 1.98, 16.4], [-3.43, 3.81, 17.46], [-5.02, 1.07, 17.46], [-1.85, 1.07, 17.46], [-1.72, 2.97, 18.82], [-5.15, 2.97, 18.82], [-6.86, 5.94, 18.82], [-6.86, 2.13, 20.18], [-5.28, 4.88, 20.18], [-8.45, 4.88, 20.18], [-6.86, 3.96, 21.24], [-3.43, 1.98, 21.76], [-6.86, 3.96, 23.14], [-3.43, 1.98, 23.66], [-3.45, 3.8, 24.78], [-5.03, 1.1, 24.74], [-1.82, 1.08, 24.7], [-1.72, 2.95, 26.09], [-5.18, 2.96, 26.14], [-6.88, 5.94, 26.12], [-6.93, 2.03, 27.37], [-5.44, 4.8, 27.64], [-8.57, 4.9, 27.3], [-7.19, 3.82, 28.41], [-8.04, 3.6, 30.17], [-6.87, 7.92, 7.24], [-6.86, -3.96, 9.14], [-6.86, -2.13, 10.2], [-8.45, -4.87, 10.2], [-5.28, 7.01, 10.21], [-5.15, -2.97, 11.56], [-8.58, -2.97, 11.56], [-0.0, 5.94, 11.56], [-10.29, -3.81, 12.91], [-8.71, -1.06, 12.91], [-1.59, 4.88, 12.92], [-10.29, -1.98, 13.97], [-6.86, -3.96, 14.5], [-10.29, -1.98, 15.88], [-6.86, -3.96, 16.4], [-6.86, -2.13, 17.46], [-8.45, 7.01, 17.46], [-5.28, 7.01, 17.46], [-5.15, -2.97, 18.82], [-8.58, -2.97, 18.82], [-0.0, 5.94, 18.82], [-0.0, 2.13, 20.18], [-8.71, -1.07, 20.18], [-1.59, 4.88, 20.18], [-10.29, -1.98, 21.24], [-6.86, -3.96, 21.76], [-10.29, -1.98, 23.14], [-6.86, -3.96, 23.66], [-6.83, -2.15, 24.77], [-8.44, 7.01, 24.75], [-5.28, 7.01, 24.79], [-5.13, 8.91, 26.14], [-8.55, -2.98, 26.11], [-10.29, -0.01, 26.1], [-10.27, -3.84, 27.45], [-8.69, -1.08, 27.49], [-1.6, 4.87, 27.44], [-0.02, 3.94, 28.46], [-0.36, 4.02, 30.36], [-0.0, 7.92, 7.24], [-10.29, 1.99, 9.14], [-10.29, 3.82, 10.2], [-1.59, 7.01, 10.2], [-8.71, 1.07, 10.21], [-8.58, 2.98, 11.56], [-1.72, 8.92, 11.56], [-3.43, 0.0, 11.56], [-3.43, 8.07, 12.91], [-1.85, -1.06, 12.91], [-5.02, -1.06, 12.92], [-3.43, 9.91, 13.97], [-0.0, 7.92, 14.5], [-3.43, 9.91, 15.88], [-0.0, 7.92, 16.4], [-0.0, 9.76, 17.46], [-1.59, 7.01, 17.46], [-8.71, 1.07, 17.46], [-8.58, 2.97, 18.82], [-1.72, 8.92, 18.82], [-3.43, 0.0, 18.82], [-3.43, 8.07, 20.18], [-1.85, -1.07, 20.18], [-5.02, -1.07, 20.18], [-3.43, 9.91, 21.24], [-0.0, 7.92, 21.76], [-3.43, 9.91, 23.14], [-0.0, 7.92, 23.66], [-0.04, 9.76, 24.69], [-1.58, 7.01, 24.77], [-8.72, 1.02, 24.7], [-8.64, 2.94, 26.01], [-1.7, 8.92, 26.11], [-3.41, 0.05, 26.04], [-3.4, 8.17, 27.61], [-1.75, -0.99, 27.36], [-5.03, -1.01, 27.39], [-3.37, -1.75, 28.41], [-3.51, -1.16, 30.28], [-6.37, 8.12, 53.09], [-3.64, 9.6, 52.79], [-3.62, 0.66, 52.81], [-6.14, 5.12, 52.72], [-5.46, -1.94, 53.01], [-2.61, -0.83, 53.24], [-8.0, 5.3, 52.9], [-5.03, 6.53, 53.08], [-1.3, 11.05, 51.59], [-8.66, 6.41, 51.45], [-9.04, -2.25, 51.52], [-6.05, -1.0, 51.46], [-5.41, 3.96, 51.39], [-7.82, -3.75, 51.55], [-8.05, -0.54, 51.45], [-4.97, 0.62, 51.44], [-6.5, 8.11, 49.86], [-3.51, 9.39, 49.79], [-3.85, 0.71, 49.8], [-6.01, 4.96, 49.78], [-5.44, -1.94, 49.81], [-2.62, -0.8, 49.89], [-8.02, 5.4, 49.8], [-4.97, 6.61, 49.84], [-1.33, 11.09, 48.21], [-8.65, 6.39, 48.21], [-9.02, -2.26, 48.21], [-6.01, -0.98, 48.21], [-5.42, 4.01, 48.21], [-7.81, -3.77, 48.21], [-8.02, -0.55, 48.21], [-4.97, 0.66, 48.21], [-6.48, 8.12, 46.59], [-3.5, 9.37, 46.59], [-3.87, 0.71, 46.59], [-6.01, 4.96, 46.59], [-5.42, -1.93, 46.59], [-2.66, -0.79, 46.59], [-8.02, 5.39, 46.59], [-4.97, 6.61, 46.59], [-1.33, 11.09, 44.96], [-8.65, 6.39, 44.96], [-9.02, -2.26, 44.97], [-6.01, -0.98, 44.97], [-5.42, 4.01, 44.97], [-7.81, -3.77, 44.96], [-8.02, -0.55, 44.96], [-4.97, 0.66, 44.97], [-6.48, 8.12, 43.34], [-3.5, 9.37, 43.34], [-3.87, 0.71, 43.34], [-6.01, 4.96, 43.34], [-5.42, -1.93, 43.34], [-2.66, -0.79, 43.34], [-8.02, 5.39, 43.34], [-4.97, 6.61, 43.34], [-1.33, 11.09, 41.72], [-8.65, 6.39, 41.72], [-9.02, -2.26, 41.72], [-6.01, -0.98, 41.72], [-5.42, 4.01, 41.72], [-7.81, -3.77, 41.72], [-8.02, -0.55, 41.72], [-4.97, 0.66, 41.72], [-6.48, 8.12, 40.09], [-3.5, 9.37, 40.09], [-3.87, 0.71, 40.09], [-6.01, 4.96, 40.1], [-5.42, -1.93, 40.1], [-2.66, -0.79, 40.09], [-8.02, 5.39, 40.09], [-4.97, 6.61, 40.09], [-1.33, 11.09, 38.47], [-8.65, 6.39, 38.47], [-9.02, -2.26, 38.47], [-6.01, -0.98, 38.47], [-5.42, 4.01, 38.47], [-7.81, -3.77, 38.47], [-8.02, -0.55, 38.47], [-4.97, 0.66, 38.47], [-6.48, 8.12, 36.85], [-3.5, 9.37, 36.85], [-3.87, 0.71, 36.85], [-6.01, 4.96, 36.85], [-5.42, -1.93, 36.85], [-2.66, -0.79, 36.85], [-8.02, 5.39, 36.85], [-4.97, 6.61, 36.85], [-1.37, 11.09, 35.15], [-8.67, 6.42, 35.26], [-9.0, -2.27, 35.22], [-6.03, -0.98, 35.27], [-5.44, 4.0, 35.27], [-7.78, -3.77, 35.18], [-8.02, -0.54, 35.26], [-4.98, 0.66, 35.24], [-6.5, 8.1, 33.43], [-3.53, 9.39, 33.61], [-3.92, 0.73, 33.56], [-6.06, 4.95, 33.63], [-5.43, -1.97, 33.67], [-2.7, -0.77, 33.49], [-8.06, 5.39, 33.62], [-5.02, 6.59, 33.66], [-1.36, 11.08, 31.79], [-8.81, 6.59, 32.25], [-8.87, -2.31, 32.05], [-6.17, -0.78, 32.35], [-5.43, 3.99, 32.14], [-7.79, -3.83, 31.79], [-8.01, -0.65, 32.16], [-5.11, 0.69, 32.06], [-1.22, 5.15, 53.09], [-8.79, 0.68, 52.79], [-8.77, 3.63, 52.81], [-1.0, 2.15, 52.72], [-0.31, 6.97, 53.01], [-7.76, 2.14, 53.24], [-2.85, 2.33, 52.9], [-10.17, -2.38, 53.08], [-6.45, 2.13, 51.59], [-3.51, 3.43, 51.45], [-3.9, 6.66, 51.52], [-0.9, 7.92, 51.46], [-0.26, 0.99, 51.39], [-2.67, 5.16, 51.55], [-2.9, 8.38, 51.45], [-10.12, 3.59, 51.44], [-1.35, 5.14, 49.86], [-8.66, 0.47, 49.79], [-9.0, 3.68, 49.8], [-0.87, 1.99, 49.78], [-0.29, 6.98, 49.81], [-7.77, 2.18, 49.89], [-2.87, 2.43, 49.8], [-10.12, -2.31, 49.84], [-6.48, 2.17, 48.21], [-3.5, 3.42, 48.21], [-3.87, 6.65, 48.21], [-0.86, 7.93, 48.21], [-0.27, 1.04, 48.21], [-2.66, 5.15, 48.21], [-2.87, 8.36, 48.21], [-10.12, 3.63, 48.21], [-1.33, 5.15, 46.59], [-8.65, 0.45, 46.59], [-9.02, 3.68, 46.59], [-0.86, 1.99, 46.59], [-0.27, 6.98, 46.59], [-7.81, 2.18, 46.59], [-2.87, 2.42, 46.59], [-10.12, -2.31, 46.59], [-6.48, 2.17, 44.96], [-3.5, 3.42, 44.96], [-3.87, 6.65, 44.97], [-0.86, 7.93, 44.97], [-0.27, 1.04, 44.97], [-2.66, 5.15, 44.96], [-2.87, 8.36, 44.96], [-10.12, 3.63, 44.97], [-1.33, 5.15, 43.34], [-8.65, 0.45, 43.34], [-9.02, 3.68, 43.34], [-0.86, 1.99, 43.34], [-0.27, 6.98, 43.34], [-7.81, 2.18, 43.34], [-2.87, 2.42, 43.34], [-10.12, -2.31, 43.34], [-6.48, 2.17, 41.72], [-3.5, 3.42, 41.72], [-3.87, 6.65, 41.72], [-0.86, 7.93, 41.72], [-0.27, 1.04, 41.72], [-2.66, 5.15, 41.72], [-2.87, 8.36, 41.72], [-10.12, 3.63, 41.72], [-1.33, 5.15, 40.09], [-8.65, 0.45, 40.09], [-9.02, 3.68, 40.09], [-0.86, 1.99, 40.1], [-0.27, 6.98, 40.1], [-7.81, 2.18, 40.09], [-2.87, 2.42, 40.09], [-10.12, -2.31, 40.09], [-6.48, 2.17, 38.47], [-3.5, 3.42, 38.47], [-3.87, 6.65, 38.47], [-0.86, 7.93, 38.47], [-0.27, 1.04, 38.47], [-2.66, 5.15, 38.47], [-2.87, 8.36, 38.47], [-10.12, 3.63, 38.47], [-1.33, 5.15, 36.85], [-8.65, 0.45, 36.85], [-9.02, 3.68, 36.85], [-0.86, 1.99, 36.85], [-0.27, 6.98, 36.85], [-7.81, 2.18, 36.85], [-2.87, 2.42, 36.85], [-10.12, -2.31, 36.85], [-6.51, 2.17, 35.15], [-3.52, 3.44, 35.27], [-3.86, 6.66, 35.25], [-0.87, 7.94, 35.28], [-0.29, 1.03, 35.26], [-2.64, 5.15, 35.19], [-2.87, 8.38, 35.27], [-10.13, 3.64, 35.24], [-1.29, 5.08, 33.49], [-8.65, 0.46, 33.59], [-9.08, 3.69, 33.56], [-0.89, 1.95, 33.59], [-0.27, 6.92, 33.69], [-7.84, 2.2, 33.49], [-2.88, 2.41, 33.64], [-10.11, -2.37, 33.6], [-6.49, 2.25, 31.82], [-3.65, 3.62, 32.34], [-3.68, 6.56, 32.3], [-1.02, 8.08, 32.37], [-0.34, 0.94, 32.08], [-2.64, 5.1, 31.88], [-2.88, 8.22, 32.23], [-10.26, 3.58, 32.04]], "relaxed_positions_A": [[-3.44, 1.98, 7.24], [-3.43, 1.99, 9.14], [-3.43, 3.82, 10.2], [-5.02, 1.07, 10.2], [-1.85, 1.07, 10.21], [-1.71, 2.98, 11.56], [-5.15, 2.98, 11.56], [-6.87, 5.94, 11.56], [-6.86, 2.13, 12.91], [-5.28, 4.88, 12.91], [-8.45, 4.88, 12.92], [-6.86, 3.96, 13.97], [-3.43, 1.98, 14.5], [-6.86, 3.96, 15.88], [-3.43, 1.98, 16.4], [-3.43, 3.81, 17.46], [-5.02, 1.07, 17.46], [-1.85, 1.07, 17.46], [-1.72, 2.97, 18.82], [-5.15, 2.97, 18.82], [-6.86, 5.94, 18.82], [-6.86, 2.13, 20.18], [-5.28, 4.88, 20.18], [-8.45, 4.88, 20.18], [-6.86, 3.96, 21.24], [-3.43, 1.98, 21.76], [-6.86, 3.96, 23.14], [-3.43, 1.98, 23.66], [-3.47, 3.81, 24.76], [-5.04, 1.09, 24.72], [-1.83, 1.07, 24.68], [-1.72, 2.97, 26.06], [-5.2, 2.97, 26.14], [-6.88, 5.93, 26.1], [-6.94, 2.07, 27.4], [-5.43, 4.82, 27.6], [-8.55, 4.9, 27.31], [-7.19, 3.85, 28.5], [-8.07, 3.66, 30.24], [-6.87, 7.92, 7.24], [-6.86, -3.96, 9.14], [-6.86, -2.13, 10.2], [-8.45, -4.87, 10.2], [-5.28, 7.01, 10.21], [-5.15, -2.97, 11.56], [-8.58, -2.97, 11.56], [-0.0, 5.94, 11.56], [-10.29, -3.81, 12.91], [-8.71, -1.06, 12.91], [-1.59, 4.88, 12.92], [-10.29, -1.98, 13.97], [-6.86, -3.96, 14.5], [-10.29, -1.98, 15.88], [-6.86, -3.96, 16.4], [-6.86, -2.13, 17.46], [-8.45, 7.01, 17.46], [-5.28, 7.01, 17.46], [-5.15, -2.97, 18.82], [-8.58, -2.97, 18.82], [0.0, 5.94, 18.82], [0.0, 2.13, 20.18], [-8.71, -1.07, 20.18], [-1.59, 4.88, 20.18], [-10.29, -1.98, 21.24], [-6.86, -3.96, 21.76], [-10.29, -1.98, 23.14], [-6.86, -3.96, 23.66], [-6.85, -2.13, 24.73], [-8.45, 7.01, 24.72], [-5.27, 7.0, 24.75], [-5.13, 8.93, 26.1], [-8.57, -2.97, 26.1], [-10.29, -0.01, 26.07], [-10.3, -3.82, 27.43], [-8.71, -1.07, 27.48], [-1.6, 4.87, 27.4], [-0.04, 3.96, 28.5], [-0.38, 4.03, 30.37], [-0.0, 7.92, 7.24], [-10.29, 1.99, 9.14], [-10.29, 3.82, 10.2], [-1.59, 7.01, 10.2], [-8.71, 1.07, 10.21], [-8.58, 2.98, 11.56], [-1.72, 8.92, 11.56], [-3.43, 0.0, 11.56], [-3.43, 8.07, 12.91], [-1.85, -1.06, 12.91], [-5.02, -1.06, 12.92], [-3.43, 9.91, 13.97], [0.0, 7.92, 14.5], [-3.43, 9.91, 15.88], [0.0, 7.92, 16.4], [0.0, 9.76, 17.46], [-1.59, 7.01, 17.46], [-8.71, 1.07, 17.46], [-8.58, 2.97, 18.82], [-1.72, 8.92, 18.82], [-3.43, 0.0, 18.82], [-3.43, 8.07, 20.18], [-1.85, -1.07, 20.18], [-5.02, -1.07, 20.18], [-3.43, 9.91, 21.24], [0.0, 7.92, 21.76], [-3.43, 9.91, 23.14], [0.0, 7.92, 23.66], [-0.03, 9.77, 24.68], [-1.59, 7.02, 24.75], [-8.71, 1.04, 24.68], [-8.61, 2.96, 26.0], [-1.71, 8.94, 26.1], [-3.42, 0.03, 26.03], [-3.42, 8.17, 27.54], [-1.8, -0.99, 27.38], [-5.03, -1.02, 27.37], [-3.41, -1.77, 28.47], [-3.55, -1.28, 30.33], [-6.35, 8.1, 53.12], [-3.63, 9.58, 52.82], [-3.61, 0.64, 52.84], [-6.13, 5.11, 52.75], [-5.45, -1.96, 53.05], [-2.6, -0.85, 53.27], [-7.98, 5.29, 52.93], [-5.01, 6.52, 53.12], [-1.28, 11.03, 51.62], [-8.64, 6.39, 51.48], [-9.03, -2.27, 51.55], [-6.04, -1.01, 51.49], [-5.39, 3.94, 51.42], [-7.81, -3.77, 51.59], [-8.03, -0.55, 51.49], [-4.95, 0.6, 51.47], [-6.48, 8.1, 49.9], [-3.5, 9.37, 49.82], [-3.83, 0.69, 49.84], [-6.0, 4.95, 49.82], [-5.42, -1.95, 49.85], [-2.61, -0.81, 49.92], [-8.0, 5.39, 49.83], [-4.95, 6.59, 49.87], [-1.31, 11.07, 48.24], [-8.63, 6.38, 48.24], [-9.0, -2.28, 48.24], [-6.0, -1.0, 48.25], [-5.4, 4.0, 48.25], [-7.79, -3.78, 48.24], [-8.01, -0.57, 48.24], [-4.96, 0.65, 48.24], [-6.46, 8.1, 46.62], [-3.49, 9.35, 46.62], [-3.86, 0.7, 46.62], [-6.0, 4.95, 46.62], [-5.4, -1.95, 46.62], [-2.64, -0.81, 46.62], [-8.01, 5.38, 46.62], [-4.96, 6.59, 46.62], [-1.31, 11.07, 45.0], [-8.63, 6.38, 45.0], [-9.0, -2.28, 45.0], [-6.0, -1.0, 45.0], [-5.4, 4.0, 45.0], [-7.79, -3.78, 45.0], [-8.01, -0.57, 45.0], [-4.96, 0.65, 45.0], [-6.46, 8.1, 43.37], [-3.49, 9.35, 43.37], [-3.86, 0.7, 43.37], [-6.0, 4.95, 43.37], [-5.4, -1.95, 43.38], [-2.64, -0.81, 43.37], [-8.01, 5.38, 43.37], [-4.96, 6.59, 43.37], [-1.31, 11.07, 41.75], [-8.63, 6.38, 41.75], [-9.0, -2.28, 41.75], [-6.0, -1.0, 41.75], [-5.4, 4.0, 41.75], [-7.79, -3.78, 41.75], [-8.01, -0.57, 41.75], [-4.96, 0.65, 41.75], [-6.46, 8.1, 40.13], [-3.49, 9.35, 40.13], [-3.86, 0.7, 40.13], [-6.0, 4.95, 40.13], [-5.4, -1.95, 40.13], [-2.64, -0.81, 40.13], [-8.01, 5.38, 40.13], [-4.96, 6.59, 40.13], [-1.31, 11.07, 38.5], [-8.63, 6.38, 38.5], [-9.0, -2.28, 38.5], [-6.0, -1.0, 38.5], [-5.4, 4.0, 38.5], [-7.79, -3.78, 38.5], [-8.01, -0.57, 38.5], [-4.96, 0.65, 38.5], [-6.46, 8.1, 36.88], [-3.49, 9.35, 36.88], [-3.86, 0.7, 36.88], [-6.0, 4.95, 36.88], [-5.4, -1.95, 36.88], [-2.64, -0.81, 36.88], [-8.01, 5.38, 36.88], [-4.96, 6.59, 36.88], [-1.35, 11.08, 35.2], [-8.65, 6.4, 35.29], [-8.98, -2.28, 35.27], [-6.0, -1.0, 35.31], [-5.43, 3.99, 35.3], [-7.76, -3.78, 35.2], [-8.0, -0.56, 35.29], [-4.96, 0.65, 35.26], [-6.46, 8.08, 33.48], [-3.5, 9.36, 33.66], [-3.89, 0.71, 33.59], [-6.04, 4.93, 33.65], [-5.4, -1.99, 33.7], [-2.67, -0.8, 33.52], [-8.03, 5.38, 33.64], [-4.98, 6.56, 33.68], [-1.29, 11.07, 31.89], [-8.78, 6.6, 32.29], [-8.8, -2.31, 32.17], [-6.13, -0.8, 32.39], [-5.4, 3.99, 32.13], [-7.75, -3.83, 31.81], [-7.97, -0.64, 32.19], [-5.05, 0.65, 32.05], [-1.21, 5.13, 53.12], [-8.78, 0.67, 52.82], [-8.76, 3.61, 52.84], [-0.98, 2.14, 52.75], [-0.3, 6.96, 53.05], [-7.74, 2.12, 53.27], [-2.84, 2.32, 52.93], [-10.16, -2.4, 53.12], [-6.43, 2.11, 51.62], [-3.5, 3.42, 51.48], [-3.88, 6.65, 51.55], [-0.89, 7.9, 51.49], [-0.25, 0.97, 51.42], [-2.66, 5.15, 51.59], [-2.88, 8.36, 51.49], [-10.1, 3.58, 51.47], [-1.34, 5.13, 49.9], [-8.65, 0.46, 49.82], [-8.98, 3.66, 49.84], [-0.85, 1.98, 49.82], [-0.28, 6.96, 49.85], [-7.76, 2.16, 49.92], [-2.85, 2.42, 49.83], [-10.1, -2.33, 49.87], [-6.46, 2.16, 48.24], [-3.49, 3.41, 48.24], [-3.86, 6.64, 48.24], [-0.85, 7.92, 48.25], [-0.26, 1.02, 48.25], [-2.64, 5.13, 48.24], [-2.86, 8.35, 48.24], [-10.1, 3.62, 48.24], [-1.31, 5.13, 46.62], [-8.63, 0.43, 46.62], [-9.0, 3.67, 46.62], [-0.85, 1.97, 46.62], [-0.26, 6.97, 46.62], [-7.79, 2.16, 46.62], [-2.86, 2.4, 46.62], [-10.1, -2.32, 46.62], [-6.46, 2.16, 45.0], [-3.49, 3.41, 45.0], [-3.86, 6.64, 45.0], [-0.85, 7.92, 45.0], [-0.26, 1.02, 45.0], [-2.64, 5.13, 45.0], [-2.86, 8.35, 45.0], [-10.1, 3.62, 45.0], [-1.31, 5.13, 43.37], [-8.63, 0.43, 43.37], [-9.0, 3.67, 43.37], [-0.85, 1.97, 43.37], [-0.26, 6.97, 43.38], [-7.79, 2.16, 43.37], [-2.86, 2.4, 43.37], [-10.1, -2.32, 43.37], [-6.46, 2.16, 41.75], [-3.49, 3.41, 41.75], [-3.86, 6.64, 41.75], [-0.85, 7.92, 41.75], [-0.26, 1.02, 41.75], [-2.64, 5.13, 41.75], [-2.86, 8.35, 41.75], [-10.1, 3.62, 41.75], [-1.31, 5.13, 40.13], [-8.63, 0.43, 40.13], [-9.0, 3.67, 40.13], [-0.85, 1.97, 40.13], [-0.26, 6.97, 40.13], [-7.79, 2.16, 40.13], [-2.86, 2.4, 40.13], [-10.1, -2.32, 40.13], [-6.46, 2.16, 38.5], [-3.49, 3.41, 38.5], [-3.86, 6.64, 38.5], [-0.85, 7.92, 38.5], [-0.26, 1.02, 38.5], [-2.64, 5.13, 38.5], [-2.86, 8.35, 38.5], [-10.1, 3.62, 38.5], [-1.31, 5.13, 36.88], [-8.63, 0.43, 36.88], [-9.0, 3.67, 36.88], [-0.85, 1.97, 36.88], [-0.26, 6.97, 36.88], [-7.79, 2.16, 36.88], [-2.86, 2.4, 36.88], [-10.1, -2.32, 36.88], [-6.49, 2.15, 35.2], [-3.51, 3.43, 35.31], [-3.84, 6.64, 35.29], [-0.85, 7.92, 35.31], [-0.27, 1.01, 35.29], [-2.62, 5.14, 35.21], [-2.85, 8.36, 35.3], [-10.11, 3.62, 35.26], [-1.27, 5.08, 33.54], [-8.63, 0.45, 33.64], [-9.04, 3.68, 33.59], [-0.88, 1.94, 33.63], [-0.24, 6.91, 33.72], [-7.81, 2.19, 33.52], [-2.86, 2.4, 33.67], [-10.09, -2.38, 33.64], [-6.43, 2.22, 31.9], [-3.62, 3.62, 32.36], [-3.63, 6.56, 32.32], [-0.98, 8.06, 32.39], [-0.3, 0.97, 32.09], [-2.6, 5.08, 31.88], [-2.83, 8.22, 32.25], [-10.19, 3.56, 32.03]], "largest_force_eV_per_A": 0.028}, "notes_on_the_results": {"warnings": ["The joined cell has rearranged, moving an atom of S in Pd₃P₂S₈ by 1.3 Å, and another search could end elsewhere."]}, "run_times": ["structure search with the learned potential PET-MAD and D3 (341 atoms): 1,133 s on 16 vCPUs (AMD EPYC).", "r²SCAN+rVV10 potentials and edges of a bulk crystal in our DFT code, 2 runs (8 to 13 atoms): 12 to 13 s each on 16 vCPUs (AMD EPYC, Intel Xeon).", "HSE06 band edges of a bulk crystal in our DFT code, 2 runs (8 to 13 atoms): 9 to 12 s each on 16 vCPUs (AMD EPYC, Intel Xeon).", "r²SCAN+rVV10 relaxation of a slab in our DFT code, 3 runs (117 to 341 atoms): 187 to 1,607 s each on 16 vCPUs (Intel Xeon).", "r²SCAN+rVV10 single point of a slab in our DFT code, 3 runs (117 to 341 atoms): 63 to 1,194 s each on 16 vCPUs (Intel Xeon)."]}